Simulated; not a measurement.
{"material": "Pnma SrZnO₂(001) on Cccm SrGa₂Te₄(010)", "family": "junctions of semiconductors and insulators", "design": {"substrate": "SrGa2Te4", "film": "SrZnO2", "fit": 1}, "method": "One abrupt interface between two stoichiometric slabs in vacuum, at 0 K, with the film strained to the substrate. Indices are on the axes of each space group's standard setting. Each crystal was relaxed beforehand in r²SCAN+rVV10 in VASP. The learned potential PET-MAD ranked its faces and endings, and with D3 chose the arrangement, and but for magnetic metals and some other magnets set the film's thinning and inner displacements and each slab's far face, which DFT holds as they are. r²SCAN+rVV10 in our DFT code (PAW, 480 eV, dipole correction) relaxed up to 6 Å on each side of the interface, and the same atoms of each slab alone, for up to three pairs of endings. The values are those of the pair with the highest work of separation less the cost of its two cuts, which is the potential's less what the bare slabs gain in DFT. Band edges are those of the unstrained bulk crystals in HSE06, plus any spin–orbit shift from r²SCAN in VASP, lined up by the atoms' potentials in each slab's middle, and followed to the interface along any field there.", "check_against_measurements": {"summary": "The valence offsets were compared with published measurements on 103 pairs, whatever face was measured, and the conduction offsets on 40, many of them derived from measured gaps. They were 0.91 and 0.93 eV off (root mean square). Half of the valence offsets were within 0.38 eV, but 19 missed by over 1 eV, and the worst by 3.9 eV. Sorted afterwards, those with a face that is said to be made neutral by a partly filled plane, or with a warning of a field, did no better than predicting no change, and those with a gap of over 6 eV were about 1.2 eV off. The work and the dipole are unchecked. About a fifth of the library was added after this comparison: most of its magnets, ordered alloys and semimetals, every crystal of over 24 atoms, and those with Pr, Nd or a noble gas.", "properties": {"valence offset": {"bar": "missed, with a mean error in a change of 0.92 eV, against a bar of 0.35 and 1.76 for predicting no change", "least_change_taken_as_resolved": "0.95 eV"}, "conduction offset": {"bar": "missed, with a mean error in a change of 0.70 eV, against a bar of 0.35 and 1.42 for predicting no change", "least_change_taken_as_resolved": "0.95 eV"}}}, "known_limit": "Our DFT code often warns that a k-mesh, which is shifted off Γ, lacks the crystal's symmetry. For 107 bulk crystals with that warning, the HSE06 gaps were within 0.1 eV of VASP's. Its effect on the slabs is untested.", "warnings": ["Nothing tests how far the two crystals would react in time, or whether this interface could be grown. Other faces, endings or oxygen contents can give very different values."], "caution": "Some of these results are doubtful; see the notes after them.", "substrate": {"formula": "SrGa2Te4", "space_group": "Cccm", "lattice_lengths_A": [6.724, 11.68, 11.715], "face": "(010)", "cells_in_the_ending": 1, "outer_planes_before_relaxing": "Sr, Te₂ at 0.9 Å, Ga₄Te₄ at 2.9 Å (the cut goes through a plane of Sr₂, and leaves it partly filled, with Sr)", "on_the_relaxed_bare_face": "each element's outermost atom lies at a depth of 0.0 Å for Sr, 0.2 Å for Te and 2.1 Å for Ga", "hse06_gap_eV": 0.85, "r2scan_rvv10_gap_without_spin_orbit_coupling_eV": 0.66, "spin_orbit_coupling_included": true, "bare_ionisation_energy_eV": 4.14, "bare_electron_affinity_eV": 3.3}, "film": {"formula": "SrZnO2", "space_group": "Pnma", "lattice_lengths_A": [5.791, 3.333, 11.318], "face": "(001)", "cells_in_the_ending": 1, "outer_planes_before_relaxing": "O, SrZn at 1.0 Å, O₂ at 2.4 Å", "on_the_relaxed_bare_face": "each element's outermost atom lies at a depth of 0.0 Å for O, 0.7 Å for Zn and 0.9 Å for Sr", "note": "The lattice lengths are the unstrained crystal's, and the bare levels the strained film's.", "hse06_gap_eV": 3.86, "r2scan_rvv10_gap_without_spin_orbit_coupling_eV": 2.74, "spin_orbit_coupling_included": true, "bare_ionisation_energy_eV": 6.32, "bare_electron_affinity_eV": 2.47}, "fit": "4 cells of SrZnO₂(001) on 1 of SrGa₂Te₄(010), with [010] along [100], in 78.8 Å² and 184 atoms; the film is strained by +1.1% and +0.9% in the plane and −0.7% along its normal", "values": {"valence_offset_eV": -1.75, "conduction_offset_eV": 1.26, "work_of_separation_J_per_m2": 0.75, "shortest_distance_across_A": 2.35, "interface_dipole_eV": 0.43, "alignment": "straddling (type I), with the lower conduction edge in SrGa₂Te₄ and the higher valence edge in SrGa₂Te₄"}, "standard_errors": {}, "definitions": {"valence_offset_eV": "The film's valence edge less the substrate's.", "conduction_offset_eV": "The film's conduction edge less the substrate's.", "work_of_separation_J_per_m2": "The energy to part the interface into two relaxed slabs, with the film still strained.", "shortest_distance_across_A": "The shortest distance between an atom of the substrate and one of the film.", "interface_dipole_eV": "How far joining raises the film's levels against the substrate's, from where a common vacuum level puts them."}, "search": ["the learned potential PET-MAD, with D3's dispersion, relaxed 32 placings, and has a work of separation of 0.79 J/m² for this one", "SrGa₂Te₄ ends, before relaxing and in one cell of its face, in Sr, Te₂ at 0.9 Å, Ga₄Te₄ at 2.9 Å (the cut goes through a plane of Sr₂, and leaves it partly filled, with Sr)", "SrZnO₂ ends, before relaxing and in one cell of its face, in O, SrZn at 1.0 Å, O₂ at 2.4 Å"], "other_endings": [], "bonding": "shortest distance across 2.35 Å (O–Sr, the film's atom first); contacts within 1.17 times their covalent radii and 0.7 Å of both atoms' shortest: O–Sr 2.5 per nm² at 2.35–2.52 Å, Zn–Sr 1.3 per nm² at 2.88 Å, Sr–Te 3.8 per nm² at 3.39–3.85 Å", "structure": {"cell_A": [[6.724, 0.0, 0.0], [0.0, 11.715, 0.0], [0.0, 0.0, 60.48]], "symbols": "Sr Te Te Ga Ga Te Te Te Te Ga Ga Te Te Sr Sr Te Te Ga Ga Te Te Te Te Ga Ga Te Te Sr Sr Te Te Ga Ga Te Te Te Te Ga Ga Te Te Sr Sr Te Te Ga Ga Te Te Te Te Ga Ga Te Te Sr O Zn Sr O O Sr Zn O O Zn Sr O O Sr Zn O O Zn Sr O O Sr Zn O O Zn Sr O O Sr Zn O O Zn Sr O O Sr Zn O O Zn Sr O O Sr Zn O O Zn Sr O O Sr Zn O O Zn Sr O O Sr Zn O O Zn Sr O O Sr Zn O O Zn Sr O O Sr Zn O O Zn Sr O O Sr Zn O O Zn Sr O O Sr Zn O O Zn Sr O O Sr Zn O O Zn Sr O O Sr Zn O O Zn Sr O O Sr Zn O O Zn Sr O O Sr Zn O", "substrate_atoms": 56, "positions_from_the_learned_potential_A": [[0.0, 8.78, 7.74], [5.24, 11.71, 7.87], [1.48, 5.85, 7.87], [3.49, 0.09, 9.84], [3.24, 5.76, 9.84], [1.81, 9.76, 10.07], [1.79, 2.08, 9.86], [4.92, 7.8, 10.07], [4.94, 3.77, 9.86], [0.09, 0.12, 10.04], [6.63, 5.73, 10.03], [5.05, 0.01, 11.98], [1.67, 5.84, 11.98], [3.36, 8.79, 12.86], [3.36, 2.93, 12.86], [1.76, 0.0, 13.75], [4.97, 5.86, 13.75], [6.72, 0.0, 15.69], [0.01, 5.86, 15.69], [5.04, 9.67, 15.78], [5.04, 2.04, 15.78], [1.68, 7.9, 15.78], [1.68, 3.82, 15.78], [3.37, 0.0, 15.87], [3.35, 5.86, 15.87], [1.61, 0.0, 17.81], [5.12, 5.86, 17.81], [0.0, 8.79, 18.7], [0.0, 2.93, 18.7], [5.12, 0.0, 19.59], [1.61, 5.86, 19.59], [3.35, 0.0, 21.53], [3.37, 5.86, 21.53], [1.68, 9.67, 21.62], [1.68, 2.04, 21.62], [5.04, 7.9, 21.62], [5.04, 3.82, 21.62], [0.01, 0.0, 21.71], [6.72, 5.86, 21.71], [4.97, 0.0, 23.65], [1.76, 5.86, 23.65], [3.36, 8.79, 24.54], [3.36, 2.93, 24.54], [1.73, 11.66, 25.38], [5.1, 5.88, 25.5], [6.72, 11.57, 27.34], [0.23, 6.0, 27.35], [5.02, 9.64, 27.59], [5.05, 1.92, 27.08], [1.87, 8.01, 27.59], [1.87, 3.93, 27.53], [3.36, 11.64, 27.46], [3.52, 5.99, 27.63], [1.63, 0.26, 29.45], [5.38, 6.21, 29.57], [6.18, 3.02, 29.75], [2.55, 11.6, 52.74], [0.87, 0.37, 52.08], [2.54, 3.47, 51.8], [0.86, 1.88, 50.79], [0.86, 10.57, 50.44], [2.54, 0.41, 49.37], [0.86, 3.22, 49.23], [2.55, 2.82, 48.27], [0.86, 0.01, 47.38], [2.55, 11.39, 46.37], [0.86, 2.53, 46.34], [2.55, 4.06, 45.1], [2.55, 1.13, 44.94], [0.87, 11.32, 43.7], [2.55, 2.61, 43.67], [0.86, 2.94, 42.66], [2.54, 11.64, 41.76], [0.86, 0.26, 40.75], [2.55, 3.26, 40.72], [0.86, 1.73, 39.48], [0.86, 10.52, 39.32], [2.54, 0.33, 38.08], [0.86, 3.19, 38.05], [2.54, 2.86, 37.05], [0.87, 0.07, 36.15], [2.54, 11.38, 35.17], [0.9, 2.47, 35.1], [2.57, 3.99, 33.9], [2.53, 1.04, 33.59], [0.85, 11.0, 32.58], [2.59, 2.54, 32.28], [0.84, 3.11, 31.66], [2.55, 5.74, 52.74], [0.87, 6.22, 52.08], [2.54, 9.33, 51.8], [0.86, 7.74, 50.79], [0.86, 4.71, 50.44], [2.54, 6.26, 49.37], [0.86, 9.08, 49.23], [2.55, 8.68, 48.27], [0.86, 5.87, 47.38], [2.55, 5.53, 46.37], [0.86, 8.39, 46.34], [2.55, 9.91, 45.1], [2.55, 6.99, 44.94], [0.87, 5.46, 43.7], [2.55, 8.46, 43.67], [0.86, 8.79, 42.66], [2.54, 5.78, 41.76], [0.86, 6.12, 40.75], [2.55, 9.12, 40.72], [0.86, 7.59, 39.48], [0.86, 4.66, 39.32], [2.54, 6.19, 38.08], [0.86, 9.05, 38.05], [2.54, 8.72, 37.05], [0.87, 5.87, 36.12], [2.56, 5.48, 35.17], [0.85, 8.34, 35.01], [2.55, 9.89, 33.97], [2.59, 6.84, 33.64], [0.85, 5.45, 32.59], [2.6, 8.33, 32.29], [0.85, 8.64, 31.83], [5.91, 11.6, 52.74], [4.23, 0.37, 52.08], [5.91, 3.47, 51.8], [4.22, 1.88, 50.79], [4.22, 10.57, 50.44], [5.91, 0.41, 49.37], [4.23, 3.22, 49.23], [5.91, 2.82, 48.27], [4.23, 0.01, 47.38], [5.91, 11.39, 46.37], [4.23, 2.53, 46.34], [5.91, 4.06, 45.1], [5.91, 1.13, 44.94], [4.23, 11.32, 43.7], [5.91, 2.61, 43.67], [4.23, 2.94, 42.66], [5.91, 11.64, 41.76], [4.23, 0.26, 40.75], [5.91, 3.26, 40.72], [4.23, 1.73, 39.48], [4.23, 10.52, 39.32], [5.91, 0.33, 38.08], [4.23, 3.19, 38.05], [5.91, 2.86, 37.05], [4.22, 0.07, 36.15], [5.91, 11.35, 35.2], [4.21, 2.46, 35.12], [5.9, 4.0, 33.98], [5.93, 0.98, 33.67], [4.2, 11.17, 32.55], [5.95, 2.56, 32.61], [4.36, 2.87, 31.54], [5.91, 5.74, 52.74], [4.23, 6.22, 52.08], [5.91, 9.33, 51.8], [4.22, 7.74, 50.79], [4.22, 4.71, 50.44], [5.91, 6.26, 49.37], [4.23, 9.08, 49.23], [5.91, 8.68, 48.27], [4.23, 5.87, 47.38], [5.91, 5.53, 46.37], [4.23, 8.39, 46.34], [5.91, 9.91, 45.1], [5.91, 6.99, 44.94], [4.23, 5.46, 43.7], [5.91, 8.46, 43.67], [4.23, 8.79, 42.66], [5.91, 5.78, 41.76], [4.23, 6.12, 40.75], [5.91, 9.12, 40.72], [4.23, 7.59, 39.48], [4.23, 4.66, 39.32], [5.91, 6.19, 38.08], [4.23, 9.05, 38.05], [5.91, 8.72, 37.05], [4.22, 5.85, 36.17], [5.89, 5.51, 35.2], [4.21, 8.35, 35.06], [5.87, 9.88, 33.98], [5.84, 6.84, 33.66], [4.23, 5.26, 32.58], [5.82, 8.29, 32.26], [4.21, 8.95, 31.65]], "relaxed_positions_A": [[0.0, 8.78, 7.74], [5.24, 11.71, 7.87], [1.48, 5.85, 7.87], [3.49, 0.09, 9.84], [3.24, 5.76, 9.84], [1.81, 9.76, 10.07], [1.79, 2.08, 9.86], [4.92, 7.8, 10.07], [4.94, 3.77, 9.86], [0.09, 0.12, 10.04], [6.63, 5.73, 10.03], [5.05, 0.01, 11.98], [1.67, 5.84, 11.98], [3.36, 8.79, 12.86], [3.36, 2.93, 12.86], [1.76, 0.0, 13.75], [4.97, 5.86, 13.75], [6.72, 0.0, 15.69], [0.01, 5.86, 15.69], [5.04, 9.67, 15.78], [5.04, 2.04, 15.78], [1.68, 7.9, 15.78], [1.68, 3.82, 15.78], [3.37, 0.0, 15.87], [3.35, 5.86, 15.87], [1.61, 0.0, 17.81], [5.12, 5.86, 17.81], [0.0, 8.79, 18.7], [0.0, 2.93, 18.7], [5.12, 0.0, 19.59], [1.61, 5.86, 19.59], [3.35, 0.0, 21.53], [3.37, 5.86, 21.53], [1.68, 9.67, 21.62], [1.68, 2.04, 21.62], [5.04, 7.9, 21.62], [5.04, 3.82, 21.62], [0.01, 0.0, 21.71], [6.72, 5.86, 21.71], [4.97, 0.0, 23.65], [1.76, 5.86, 23.65], [3.36, 8.79, 24.54], [3.36, 2.93, 24.54], [1.73, 11.67, 25.39], [5.08, 5.89, 25.5], [6.73, 11.58, 27.34], [0.22, 6.01, 27.35], [5.01, 9.67, 27.64], [5.07, 1.92, 27.08], [1.85, 8.01, 27.59], [1.85, 3.95, 27.54], [3.36, 11.67, 27.47], [3.51, 6.0, 27.63], [1.62, 0.27, 29.44], [5.37, 6.22, 29.54], [6.16, 3.03, 29.78], [2.55, 11.57, 52.76], [0.87, 0.34, 52.1], [2.55, 3.44, 51.82], [0.87, 1.86, 50.81], [0.87, 10.55, 50.46], [2.55, 0.38, 49.38], [0.87, 3.2, 49.24], [2.55, 2.8, 48.28], [0.87, -0.01, 47.39], [2.55, 11.37, 46.39], [0.87, 2.5, 46.36], [2.55, 4.03, 45.12], [2.55, 1.1, 44.95], [0.87, 11.29, 43.71], [2.55, 2.58, 43.68], [0.87, 2.91, 42.68], [2.55, 11.62, 41.77], [0.87, 0.24, 40.77], [2.55, 3.24, 40.74], [0.87, 1.71, 39.49], [0.87, 10.5, 39.34], [2.55, 0.31, 38.09], [0.87, 3.16, 38.06], [2.55, 2.83, 37.06], [0.88, 0.07, 36.16], [2.54, 11.37, 35.18], [0.91, 2.46, 35.12], [2.58, 3.98, 33.91], [2.53, 1.03, 33.58], [0.86, 10.99, 32.59], [2.58, 2.55, 32.3], [0.85, 3.14, 31.66], [2.55, 5.71, 52.76], [0.87, 6.2, 52.1], [2.55, 9.3, 51.82], [0.87, 7.71, 50.81], [0.87, 4.69, 50.46], [2.55, 6.24, 49.38], [0.87, 9.06, 49.24], [2.55, 8.65, 48.28], [0.87, 5.84, 47.39], [2.55, 5.51, 46.39], [0.87, 8.36, 46.36], [2.55, 9.89, 45.12], [2.55, 6.96, 44.95], [0.87, 5.43, 43.71], [2.55, 8.44, 43.68], [0.87, 8.77, 42.68], [2.55, 5.76, 41.77], [0.87, 6.09, 40.77], [2.55, 9.1, 40.74], [0.87, 7.57, 39.49], [0.87, 4.64, 39.34], [2.55, 6.17, 38.09], [0.87, 9.02, 38.06], [2.55, 8.69, 37.06], [0.88, 5.87, 36.14], [2.57, 5.47, 35.19], [0.86, 8.32, 35.04], [2.56, 9.88, 33.98], [2.6, 6.84, 33.66], [0.86, 5.47, 32.6], [2.61, 8.34, 32.32], [0.85, 8.62, 31.85], [5.91, 11.57, 52.76], [4.23, 0.34, 52.1], [5.91, 3.44, 51.82], [4.23, 1.86, 50.81], [4.23, 10.55, 50.46], [5.91, 0.38, 49.38], [4.23, 3.2, 49.24], [5.91, 2.8, 48.28], [4.23, -0.01, 47.39], [5.91, 11.37, 46.39], [4.23, 2.5, 46.36], [5.91, 4.03, 45.12], [5.91, 1.1, 44.95], [4.23, 11.29, 43.71], [5.91, 2.58, 43.68], [4.23, 2.91, 42.68], [5.91, 11.62, 41.77], [4.23, 0.24, 40.77], [5.91, 3.24, 40.74], [4.23, 1.71, 39.49], [4.23, 10.5, 39.34], [5.91, 0.31, 38.09], [4.23, 3.16, 38.06], [5.91, 2.83, 37.06], [4.22, 0.07, 36.16], [5.91, 11.34, 35.21], [4.22, 2.45, 35.14], [5.91, 4.0, 34.0], [5.94, 0.97, 33.67], [4.21, 11.18, 32.57], [5.97, 2.55, 32.61], [4.37, 2.87, 31.55], [5.91, 5.71, 52.76], [4.23, 6.2, 52.1], [5.91, 9.3, 51.82], [4.23, 7.71, 50.81], [4.23, 4.69, 50.46], [5.91, 6.24, 49.38], [4.23, 9.06, 49.24], [5.91, 8.65, 48.28], [4.23, 5.84, 47.39], [5.91, 5.51, 46.39], [4.23, 8.36, 46.36], [5.91, 9.89, 45.12], [5.91, 6.96, 44.95], [4.23, 5.43, 43.71], [5.91, 8.44, 43.68], [4.23, 8.77, 42.68], [5.91, 5.76, 41.77], [4.23, 6.09, 40.77], [5.91, 9.1, 40.74], [4.23, 7.57, 39.49], [4.23, 4.64, 39.34], [5.91, 6.17, 38.09], [4.23, 9.02, 38.06], [5.91, 8.69, 37.06], [4.22, 5.85, 36.19], [5.9, 5.49, 35.22], [4.22, 8.33, 35.09], [5.88, 9.86, 33.99], [5.85, 6.83, 33.68], [4.24, 5.26, 32.61], [5.82, 8.31, 32.31], [4.21, 8.96, 31.66]], "largest_force_eV_per_A": 0.074}, "notes_on_the_results": {"warnings": ["SrGa₂Te₄'s bare levels, and so the dipole, are those of its partly filled plane, and may be far from a real surface's. So may the line-up, where the crystals hardly bond."]}, "run_times": ["structure search with the learned potential PET-MAD and D3 (184 atoms): 314 s on 16 vCPUs (AMD EPYC).", "r²SCAN+rVV10 potentials and edges of a bulk crystal in our DFT code, 2 runs (14 to 16 atoms): 10 to 12 s each on 16 vCPUs (Intel Xeon).", "HSE06 band edges of a bulk crystal in our DFT code, 2 runs (14 to 16 atoms): 8 to 17 s each on 16 vCPUs (AMD EPYC).", "r²SCAN+rVV10 relaxation of a slab in our DFT code, 3 runs (56 to 184 atoms): 77 to 644 s each on 16 vCPUs (Intel Xeon).", "r²SCAN+rVV10 single point of a slab in our DFT code, 3 runs (56 to 184 atoms): 63 to 547 s each on 16 vCPUs (Intel Xeon)."]}